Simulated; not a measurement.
{"material": "Pnma Ni₂Si(101) on Pnma GeS(100)", "family": "metals on semiconductors and insulators", "design": {"substrate": "GeS", "film": "Ni2Si", "fit": 1}, "method": "One abrupt interface between two stoichiometric slabs in vacuum, at 0 K, with the film strained to the substrate. Indices are on the axes of each space group's standard setting. Each crystal was relaxed beforehand in r²SCAN+rVV10 in VASP. The learned potential PET-MAD ranked its faces and endings, and with D3 chose the arrangement, and but for magnetic metals and some other magnets set the film's thinning and inner displacements and each slab's far face, which DFT holds as they are. r²SCAN+rVV10 in our DFT code (PAW, 480 eV, dipole correction) relaxed up to 6 Å on each side of the interface, and the same atoms of each slab alone, for up to three pairs of endings. The values are those of the pair with the highest work of separation less the cost of its two cuts, which is the potential's less what the bare slabs gain in DFT. Band edges are those of the unstrained bulk crystals in HSE06, plus any spin–orbit shift from r²SCAN in VASP, lined up by the atoms' potentials in each slab's middle, and followed to the interface along any field there.", "check_against_measurements": {"summary": "The barriers were compared with published measurements on 249 pairs, whatever face was measured and with a pair's two barriers related by its measured gap, and were 0.45 eV off for electrons and 0.53 for holes (root mean square), with the largest misses on wide gaps. Their differences between two substrates under one metal beat predicting none, though for electrons only narrowly without the gaps of over 5 eV, but those between two metals on one substrate didn't: they were 0.44 eV off against 0.38, though 70% of those measured at 0.2 eV or more had the right sign. The works were compared with those of 62 pairs, mostly from liquid drops on ceramics or glass and then raised by 28% (the median by which the solid metals' calculated surface energies exceed their liquids' measured surface tensions), and were 0.76 J/m² too high on average, most of all on nitrides, SiC and diamond, and their differences were worse than predicting none (1.04 against 0.54 J/m²). The dipole is unchecked. Where two metals' barriers were calculated to differ by 0.65 eV or more, the measured difference was typically a third of that, so a ranking of metals is the calculation's, and may not hold in real contacts. The 25 electron barriers that were calculated at 0.6 eV or less, with 1.5 eV or more for holes, were 0.5 eV too low on average. About a fifth of the library was added after this comparison: most of its magnets, ordered alloys and semimetals, every crystal of over 24 atoms, and those with Pr, Nd or a noble gas. Eleven electron barriers with those metals, seven of them Cr's, were then 0.77 eV off, or 0.43 without Cr on BN, which was 2.2 eV too low. Three more were stopped unfinished.", "properties": {"electron barrier": {"bar": "missed, with an error in a change of substrate of 0.63 eV, against a bar of 0.40 and 1.31 for predicting no change", "least_change_taken_as_resolved": "0.65 eV"}, "hole barrier": {"bar": "missed, with an error in a change of substrate of 0.80 eV, against a bar of 0.40 and 1.71 for predicting no change", "least_change_taken_as_resolved": "0.8 eV"}}, "failed": {"a barrier's change between two metals on one substrate": "an error of 0.44 eV, against a bar of 0.40 and 0.38 for predicting no change", "work of separation": "an error in a change of 1.04 J/m², against a bar of 0.45 and 0.54 for predicting no change"}}, "known_limit": "Against measurements of liquid metals on crystals with a gap, this method's works of separation did worse than predicting no change. They are those of ideal, clean faces, and can be many times the measured ones, above all on diamond, SiC and nitrides.", "warnings": ["Nothing tests how far the two crystals would react in time, or whether this interface could be grown. Other faces, endings or oxygen contents can give very different values."], "substrate": {"formula": "GeS", "space_group": "Pnma", "lattice_lengths_A": [10.519, 3.602, 4.409], "face": "(100)", "cells_in_the_ending": 1, "outer_planes_before_relaxing": "GeS, GeS at 2.5 Å", "on_the_relaxed_bare_face": "each element's outermost atom lies at a depth of 0.0 Å for Ge and 0.3 Å for S", "hse06_gap_eV": 1.69, "r2scan_rvv10_gap_without_spin_orbit_coupling_eV": 1.3, "spin_orbit_coupling_included": true, "bare_ionisation_energy_eV": 5.16, "bare_electron_affinity_eV": 3.47}, "film": {"formula": "Ni2Si", "space_group": "Pnma", "lattice_lengths_A": [4.913, 3.698, 6.996], "face": "(101)", "cells_in_the_ending": 1, "outer_planes_before_relaxing": "NiSi, Ni₂ at 0.5 Å, NiSi at 1.0 Å, NiSi at 2.1 Å", "on_the_relaxed_bare_face": "each element's outermost atom lies at a depth of 0.0 Å for Ni and 0.2 Å for Si", "note": "The lattice lengths are the unstrained crystal's, and the bare levels the strained film's.", "bare_work_function_eV": 4.98}, "fit": "1 cell of Ni₂Si(101) on 2 of GeS(100), with [010] along [010], in 31.8 Å² and 76 atoms; the film is strained by +3.2% and −2.6% in the plane and −0.5% along its normal", "values": {"electron_barrier_eV": 0.77, "hole_barrier_eV": 0.92, "work_of_separation_J_per_m2": 1.5, "shortest_distance_across_A": 2.25, "interface_dipole_eV": 0.74}, "standard_errors": {}, "definitions": {"electron_barrier_eV": "The substrate's conduction edge less the Fermi level.", "hole_barrier_eV": "The Fermi level less the substrate's valence edge.", "work_of_separation_J_per_m2": "The energy to part the interface into two relaxed slabs, with the film still strained.", "shortest_distance_across_A": "The shortest distance between an atom of the substrate and one of the film.", "interface_dipole_eV": "How far joining raises the film's levels against the substrate's, from where a common vacuum level puts them."}, "search": ["the learned potential PET-MAD, with D3's dispersion, relaxed 48 placings of 3 pairs of endings, and has a work of separation of 1.71 J/m² for this one", "GeS ends, before relaxing and in one cell of its face, in GeS, GeS at 2.5 Å", "Ni₂Si ends, before relaxing and in one cell of its face, in NiSi, Ni₂ at 0.5 Å, NiSi at 1.0 Å, NiSi at 2.1 Å"], "other_endings": ["in the same DFT with Ni₂Si ending in NiSi, Ni₂Si at 0.7 Å, Ni at 1.2 Å, NiSi at 2.2 Å, which ranks 0.07 J/m² behind: electron barrier 1.04 eV, hole barrier 0.65 eV, dipole +0.47 eV and work of separation 1.39 J/m², with a bare work function of 4.98 eV for Ni₂Si and Si–S nearest across (its joined cell's furthest atom, of Ge, moved 0.97 Å)", "in the same DFT with Ni₂Si ending in Ni₂Si, NiSi at 0.8 Å, NiSi at 1.8 Å, Ni₂Si at 2.4 Å, which ranks 0.39 J/m² behind: electron barrier 0.60 eV, hole barrier 1.09 eV, dipole +0.66 eV and work of separation 1.31 J/m², with a bare work function of 4.73 eV for Ni₂Si and Ni–S nearest across (its joined cell's furthest atom, of Ni, moved 0.40 Å)"], "bonding": "shortest distance across 2.25 Å (Ni–S, the film's atom first); contacts within 1.17 times their covalent radii and 0.7 Å of both atoms' shortest: Ni–S 3.1 per nm² at 2.25 Å, Ni–Ge 9.4 per nm² at 2.31–2.67 Å", "structure": {"cell_A": [[3.602, 0.0, 0.0], [0.0, 8.819, 0.0], [0.0, 0.0, 50.4]], "symbols": "Ge S S Ge Ge S S Ge Ge S S Ge Ge S S Ge Ge S S Ge Ge S S Ge Ge S S Ge Ge S S Ge Ge S S Ge Ge S S Ge Ni Si Ni Ni Ni Si Si Ni Ni Ni Si Ni Ni Si Ni Ni Ni Si Si Ni Ni Ni Si Ni Ni Si Ni Ni Ni Si Si Ni Ni Ni Si Ni", "substrate_atoms": 40, "positions_from_the_learned_potential_A": [[2.7, 2.65, 6.99], [0.9, 4.25, 7.3], [2.7, 2.06, 9.33], [0.9, 0.46, 9.63], [2.7, 3.83, 12.35], [0.9, 2.24, 12.65], [2.7, 0.03, 14.72], [0.9, 1.63, 15.01], [2.7, 2.78, 17.61], [0.9, 4.38, 17.91], [2.7, 2.17, 19.98], [0.9, 0.58, 20.27], [2.7, 3.83, 22.87], [0.9, 2.24, 23.17], [2.7, 0.03, 25.24], [0.9, 1.63, 25.53], [2.69, 2.75, 28.08], [0.89, 4.31, 28.5], [2.69, 2.16, 30.46], [0.89, 0.74, 31.04], [2.7, 7.06, 6.99], [0.9, 8.66, 7.3], [2.7, 6.47, 9.33], [0.9, 4.87, 9.63], [2.7, 8.24, 12.35], [0.9, 6.64, 12.65], [2.7, 4.44, 14.72], [0.9, 6.03, 15.01], [2.7, 7.19, 17.61], [0.9, 8.79, 17.91], [2.7, 6.58, 19.98], [0.9, 4.99, 20.27], [2.7, 8.24, 22.87], [0.9, 6.64, 23.17], [2.7, 4.44, 25.24], [0.9, 6.03, 25.53], [2.69, 7.18, 28.26], [0.89, 8.71, 28.6], [2.7, 6.47, 30.77], [0.89, 4.88, 30.95], [2.69, 1.31, 43.41], [0.89, 6.21, 43.18], [2.69, 4.92, 43.05], [0.89, 3.0, 43.16], [2.69, 7.53, 42.77], [0.89, 0.26, 42.68], [2.69, 2.96, 41.82], [0.89, 4.65, 41.35], [2.69, 0.56, 41.06], [0.89, 7.46, 40.99], [2.69, 6.03, 40.89], [0.89, 2.27, 40.53], [2.69, 3.99, 39.71], [0.89, 0.28, 39.36], [2.69, 7.67, 39.2], [0.89, 5.7, 39.14], [2.69, 1.6, 38.77], [0.89, 3.34, 38.51], [2.69, 5.82, 37.76], [0.89, 7.56, 37.48], [2.69, 3.49, 37.11], [0.89, 1.52, 37.06], [2.69, 0.06, 36.95], [0.89, 5.19, 36.53], [2.69, 6.91, 35.71], [0.89, 3.16, 35.39], [2.69, 1.7, 35.3], [0.89, 8.58, 35.24], [2.69, 4.55, 34.87], [0.89, 6.25, 34.42], [2.69, 8.73, 33.8], [0.89, 1.59, 33.53], [2.69, 6.24, 33.03], [0.89, 4.21, 33.15], [2.69, 2.9, 33.19], [0.89, 7.97, 32.69]], "relaxed_positions_A": [[2.7, 2.65, 6.99], [0.9, 4.25, 7.3], [2.7, 2.06, 9.33], [0.9, 0.46, 9.63], [2.7, 3.83, 12.35], [0.9, 2.24, 12.65], [2.7, 0.03, 14.72], [0.9, 1.63, 15.01], [2.7, 2.78, 17.61], [0.9, 4.38, 17.91], [2.7, 2.17, 19.98], [0.9, 0.58, 20.27], [2.7, 3.83, 22.87], [0.9, 2.24, 23.17], [2.7, 0.03, 25.24], [0.9, 1.63, 25.53], [2.69, 2.77, 28.01], [0.89, 4.3, 28.4], [2.69, 2.21, 30.46], [0.89, 0.74, 31.03], [2.7, 7.06, 6.99], [0.9, 8.66, 7.3], [2.7, 6.47, 9.33], [0.9, 4.87, 9.63], [2.7, 8.24, 12.35], [0.9, 6.64, 12.65], [2.7, 4.44, 14.72], [0.9, 6.03, 15.01], [2.7, 7.19, 17.61], [0.9, 8.79, 17.91], [2.7, 6.58, 19.98], [0.9, 4.99, 20.27], [2.7, 8.24, 22.87], [0.9, 6.64, 23.17], [2.7, 4.44, 25.24], [0.9, 6.03, 25.53], [2.69, 7.21, 28.27], [0.89, 8.75, 28.55], [2.69, 6.47, 30.79], [0.89, 4.86, 30.91], [2.69, 1.31, 43.46], [0.89, 6.21, 43.23], [2.69, 4.93, 43.1], [0.89, 3.0, 43.21], [2.69, 7.53, 42.82], [0.89, 0.26, 42.73], [2.69, 2.96, 41.87], [0.89, 4.65, 41.4], [2.69, 0.57, 41.11], [0.89, 7.46, 41.04], [2.69, 6.04, 40.94], [0.89, 2.27, 40.58], [2.69, 4.0, 39.76], [0.89, 0.28, 39.41], [2.69, 7.67, 39.25], [0.89, 5.7, 39.19], [2.69, 1.6, 38.82], [0.89, 3.35, 38.56], [2.69, 5.9, 37.77], [0.89, 7.63, 37.53], [2.69, 3.55, 37.16], [0.89, 1.53, 37.1], [2.69, 0.1, 36.91], [0.89, 5.23, 36.56], [2.69, 6.91, 35.7], [0.89, 3.19, 35.45], [2.69, 1.77, 35.3], [0.89, 8.59, 35.23], [2.69, 4.53, 34.87], [0.89, 6.22, 34.42], [2.69, 8.8, 33.81], [0.89, 1.64, 33.54], [2.69, 6.3, 33.04], [0.89, 4.22, 33.16], [2.69, 2.91, 33.08], [0.89, 8.02, 32.75]], "largest_force_eV_per_A": 0.034}, "run_times": ["structure search with the learned potential PET-MAD and D3 (76 atoms): 192 s on 16 vCPUs (AMD EPYC).", "r²SCAN+rVV10 potentials and edges of a bulk crystal in our DFT code (8 atoms): 6 s on 16 vCPUs (Intel Xeon).", "HSE06 band edges of a bulk crystal in our DFT code (8 atoms): 6 s on 16 vCPUs (AMD EPYC).", "r²SCAN+rVV10 relaxation of a slab in our DFT code, 7 runs (36 to 76 atoms): 62 to 343 s each on 16 vCPUs (Intel Xeon).", "r²SCAN+rVV10 single point of a slab in our DFT code, 7 runs (36 to 76 atoms): 59 to 571 s each on 16 vCPUs (Intel Xeon)."]}